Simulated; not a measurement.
{"reaction": "In(CH3)3 + H → In(CH2)(CH3)2 + H2", "what": "Abstraction in the gas: H takes H from C.", "about": "One reaction of two uncharged molecules in the gas. The first is a precursor for atomic layer or chemical vapour deposition, a fragment of one or the product of its earlier exchanges, and the other a co-reactant, etchant, by-product or radical that it may meet. Such reactions run where doses overlap, and are only analogues of those on a surface. The reaction was listed by rule, so the same pair may react faster in another way, and its molecules may never have been made. Each is taken as a monomer, though some, such as BH3 and many of Al's, dimerise. Formulas show which atoms are joined, and no multiple bonds.", "method": {"program": "PySCF 2.15.1, in Gaussian basis sets with density fitting. Elements beyond Kr have scalar-relativistic core potentials, and lighter ones no relativity.", "search": "The learned potential OrbMol-v2 searched each molecule's shapes, conformers and spins. It sought the path from random guesses with the bonds half made, and by drawing the free molecules together, and followed each saddle down on both sides. Isomers of one complex are taken to interconvert freely.", "structures": "The lowest few forms of each molecule and the lowest path's saddles were relaxed in ωB97X-D3(BJ), in def2-TZVP with def2-SVP on C and H. So were that path's intermediates, and the reactants' complex and the deepest one where the potential binds them by over 34 kJ/mol, in one whole spin. That functional also gave the harmonic vibrations (by finite differences), the dipoles, the Mayer bond orders and the Hirshfeld charges, whose free atoms are spherical, spin-restricted Hartree–Fock ones.", "energies": "Single points on those structures in def2-TZVPD, with no counterpoise correction. ωB97M-V is the main method, and each molecule has the spin that is lowest in it. Open shells are unrestricted, and so is a singlet saddle, pair's complex or molecule with a partly filled d shell, where ωB97X-D3(BJ) finds that lower. Those states were tested for stability only in that functional, from which the others start. The d⁰ molecules of Cr, Ru and Os were tested too, unless a doubt says otherwise, but are taken as open shells only where all four functionals prefer that by 8 kJ/mol or more, since exact exchange favours it. Other singlet molecules are restricted and untested. r²SCAN has no exact exchange, and usually puts barriers too low. Spin–orbit coupling is left out, but for the levels of free O, OH and halogen atoms, which are from separate first-order PBE0 runs in our DFT code.", "CCSD(T)": "On restricted Hartree–Fock orbitals with a frozen core, in def2-TZVPP, plus MP2's change on going to def2-QZVPP. It isn't extrapolated to a complete basis. Transition metals' outer s and p shells, and the d shells of Ga to Br and In to I, are correlated in these valence bases with no counterpoise correction, which overbinds their saddles and complexes (by up to 26 kJ/mol, or 39%, in a few tests in MP2).", "thermal_terms": "Ideal gases at 1 bar, of rigid rotors with unscaled harmonic vibrations, each in one conformer. The entropy of modes under about 100 cm⁻¹ is damped by Grimme's formula. All the methods share these terms.", "rates": "Transition-state theory from the free reactants over each saddle, with Eckart's tunnelling. That is in series with their meeting, as hard spheres 5 Å across, and with the products' parting, by detailed balance with such a meeting (or for a single product, with its falling apart at kT/h). They're forward rates, in the limit of high pressure, with any complex in a steady state. An error of 10 kJ/mol changes one eightfold at 300 °C. The shared entropies' error can be tenfold too, and isn't in the spread."}, "known_errors": ["Against measurements on small molecules, ωB97M-V missed three of our five marks. Its reaction enthalpies are off by 7 kJ/mol on average (8%) in 27 cases with no transition metal, which passed, and by 20 (24%) in 14 with one, which missed. Its 16 rates of abstraction are off threefold on average, which passed. Its 12 other rates are off twentyfold, and their changes between like cases by 106%, which missed. The worst are its only two of transition metals: Ti(NMe2)4 with NH3 is ten million times too slow, for no known reason, and Fe(CO)4 with H2, which changes spin, 20,000 times too fast. Its 20 activation energies are off by 7 kJ/mol (42%), which missed. In that order CCSD(T), which lacks that Ti case, is off by 6%, 16%, elevenfold, eightfold and 21%. Four more cases have no calculated rate. Nearly all the rates are of silanes and germanes, and none is of Mo, W, Ru, Rh or Ir, nor of an exchange between centres, a silylation, an addition to an oxo or a transfer of O.", "In 47 random cases with a rate, most of them small, a separate search from other random starts gave one over ten times higher in 1 (2%), by 300,000 times, and over ten times lower in 2.", "DFT refines only the potential's lowest saddle for a stage, unless that fails. "], "molecules": {"In(CH3)3": {"spin": "singlet", "reacting_bonds": ["C–H 1.10 Å, order 0.95"], "charges_e": ["In +0.60", "C -0.31"], "dipole_D": 0.01, "symmetry_number": 6}, "H": {"spin": "doublet", "dipole_D": 0.0, "symmetry_number": 1}, "In(CH2)(CH3)2": {"spin": "doublet", "charges_e": ["In +0.58"], "dipole_D": 0.05, "symmetry_number": 2}, "H2": {"spin": "singlet", "reacting_bonds": ["H–H 0.76 Å, order 1.00"], "dipole_D": 0.0, "symmetry_number": 2}}, "reaction_enthalpy_at_298_K_kJ_mol": {"ωB97M-V": -12.3, "PW6B95-D3(BJ)": -13.3, "PBE0-D3(BJ)": -8.1, "r²SCAN-D4": -27.2, "CCSD(T)": -17.5, "range": "19.1 kJ/mol, 122% of their mean size", "signs": "agree"}, "of_which_zero_point_kJ_mol": -7.0, "reaction_entropy_at_298_K_J_mol_K": 21.6, "ωB97M-V_reaction_free_energy_at_1_bar_kJ_mol": {"100 °C": -20.8, "200 °C": -23.7, "300 °C": -26.8, "400 °C": -29.9}, "paths": [{"whole_spin": "doublet", "tries": 312, "path": "The lowest found. A lower one may exist.", "stages": [{"saddle_between": "the reactants' complex and the products' complex, by descents in DFT", "imaginary_mode_cm-1": "1452i", "enthalpy_over_the_free_reactants_at_298_K_kJ_mol": {"ωB97M-V": 32.5, "PW6B95-D3(BJ)": 23.8, "PBE0-D3(BJ)": 20.1, "r²SCAN-D4": 3.8, "CCSD(T)": 31.8, "range": "28.7 kJ/mol, 128% of their mean size", "signs": "agree"}, "of_which_zero_point_kJ_mol": -5.1, "entropy_at_298_K_J_mol_K": -88.8, "parting": ["C–H 1.36 Å, order 0.46"], "forming": ["H–H 0.95 Å, order 0.49"], "charge_on_the_first_reactants_atoms_e": 0.03, "spin_on_them": 0.59, "structure_Å": "In 0.00 0.00 0.00; C -1.97 0.49 -0.68; H -1.88 0.43 -2.03; H -2.79 -0.23 -0.50; H -2.33 1.53 -0.56; C 1.40 1.60 0.26; H 1.09 2.25 1.10; H 2.42 1.24 0.47; H 1.44 2.23 -0.64; C 0.46 -2.07 0.32; H 0.17 -2.67 -0.56; H 1.52 -2.24 0.53; H -0.13 -2.46 1.18; H -1.94 0.41 -2.98"}], "lowest_complexes_found": [{"what": "the reactants' complex", "enthalpy_over_the_free_reactants_at_298_K_kJ_mol": {"ωB97M-V": -50.7, "PW6B95-D3(BJ)": -50.1, "PBE0-D3(BJ)": -48.3, "r²SCAN-D4": -68.9, "range": "20.6 kJ/mol, 38% of their mean size", "signs": "agree"}, "entropy_at_298_K_J_mol_K": -82.4, "parting": ["C–H 1.09 Å, order 0.96"], "forming": ["H–H 3.29 Å, order 0.00"], "other_bonds_between_the_two": ["In–H 1.74 Å, order 0.93"], "charge_on_the_first_reactants_atoms_e": 0.17, "spin_on_them": 0.99}]}], "rates": {"°C": [100, 200, 300, 400], "log10_rate_constant_cm3_per_molecule_and_s": {"ωB97M-V": [-15.0, -14.1, -13.4, -12.9], "PW6B95-D3(BJ)": [-13.8, -13.1, -12.6, -12.3], "PBE0-D3(BJ)": [-13.3, -12.7, -12.3, -12.0], "r²SCAN-D4": [-11.2, -11.0, -10.9, -10.7], "CCSD(T)": [-14.9, -14.0, -13.4, -12.9], "range": [3.8, 3.1, 2.5, 2.2]}, "ωB97M-V_log10_chance_per_collision": [-6.3, -5.5, -4.9, -4.4], "ωB97M-V_limited_at_300_°C_by": "a saddle", "ωB97M-V_tunnelling_factor_at_the_highest_saddle": [4.4, 2.4, 1.8, 1.6]}, "run_times": ["search over shapes, conformers and spins, with the learned potential OrbMol-v2, 3 runs (2 to 13 atoms): 12 to 28 s each on 4 vCPUs (AMD EPYC, Intel Xeon).", "ωB97X-D3(BJ) relaxations and vibrations, and single points in four functionals, in PySCF, 4 runs (1 to 13 atoms): 3 to 633 s each on 4 vCPUs (AMD EPYC).", "search for a reaction's path, with the learned potential OrbMol-v2, 2 runs (14 atoms): 270 to 428 s each on 16 vCPUs (AMD EPYC).", "ωB97X-D3(BJ) saddle search and vibrations, and single points in four functionals, in PySCF (14 atoms): 1,182 s on 4 vCPUs (AMD EPYC).", "ωB97X-D3(BJ) relaxation of a complex, its vibrations, and single points in four functionals, in PySCF (14 atoms): 889 s on 4 vCPUs (AMD EPYC).", "CCSD(T) in a triple-zeta basis, and MP2 in that and a quadruple-zeta one, in PySCF, 2 runs (12 to 14 atoms): 2,367 to 3,110 s each on 16 vCPUs (AMD EPYC).", "CCSD(T) in a triple-zeta basis, and MP2 in that and a quadruple-zeta one, in PySCF (13 atoms): 517 s on 8 vCPUs (AMD EPYC).", "CCSD(T) in a triple-zeta basis, and MP2 in that and a quadruple-zeta one, in PySCF, 2 runs (1 to 2 atoms): 2 to 4 s each on 4 vCPUs (AMD EPYC)."]}